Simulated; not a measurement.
{"formula": "Y6IrBr10", "space_group": "P-1", "property": "Bader charges", "method": {"name": "r²SCAN+rVV10, with Bader's analysis of the density", "program": "our DFT code", "known_error": "In our tests on over 100 crystals, our DFT code's and VASP's mean charges of an element differed by 0.01 e in the median, and by about 0.3 e at most, in perchlorates, where our DFT code's match a calculation with all the electrons."}, "notes": ["Sites are numbered by element in the order of the structure's list, and are given only where an element's atoms differ by 0.05 e or more.", "A Bader charge is not an oxidation state: in a salt it's usually smaller, and in an alloy it also counts how the atoms share the space.", "Our own script averages the atoms' charges, and gives any maximum of the density on a bond between two like atoms of a non-metal or metalloid to those atoms.", "The values leave out spin–orbit coupling.", "The remaining notes are on the crystal's structure and ground state.", "The ground state's two gaps alone don't show whether spin–orbit coupling has inverted the bands.", "r²SCAN+rVV10 can choose the wrong magnetic order, or give one to a crystal that really has none."], "caution": "The crystal's structure or ground state is in some doubt; see the notes after the results.", "values": {"mean_charges_e": {"Y": 1.82, "Ir": -3.24, "Br": -0.77}, "charges_of_unlike_sites_e": {"Br1": -0.77, "Br2": -0.76, "Br3": -0.77, "Br4": -0.73, "Br5": -0.8}, "mean_basin_volumes_Å3": {"Y": 16.1, "Ir": 38.6, "Br": 38.6}}, "structure": {"cell": {"a": 7.25, "b": 9.001, "c": 9.109, "alpha": 108.83, "beta": 97.27, "gamma": 106.09}, "sites": [["Y", "2i", 0.026, 0.7004, 0.9074], ["Y", "2i", 0.1253, 0.0447, 0.7457], ["Y", "2i", 0.3747, 0.1433, 0.1844], ["Ir", "1a", 0, 0, 0], ["Br", "2i", 0.0901, 0.3728, 0.8216], ["Br", "2i", 0.1998, 0.7304, 0.6399], ["Br", "2i", 0.2663, 0.0885, 0.4649], ["Br", "2i", 0.3665, 0.4684, 0.279], ["Br", "2i", 0.4483, 0.8169, 0.0877]], "relaxed_in": "r²SCAN+rVV10", "starting_structure": "a guess, made by putting other elements into another crystal's structure, and relaxing or resizing it with learned potentials"}, "ground_state": {"method": "r²SCAN+rVV10", "program": "our DFT code", "energy_above_hull_meV_per_atom": 0, "magnetic_order": "ferromagnetic", "kind_of_order_is_decided_in_this_method": false}, "notes_on_the_results": {"notes": ["The remaining notes are on the crystal's structure and ground state.", "In r²SCAN+rVV10, a gap as narrow as this crystal's is often half the real one, or less."]}, "run_times": {"this_property": ["Our DFT code, r²SCAN+rVV10 single point with Bader charges (17 atoms, 80 k-points, spin-polarised): 1.9 min on 16 vCPUs (Intel Xeon)."]}}